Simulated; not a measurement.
{"material": "R-3c Ni₃C(11-23) on Pnnm FeAs₂(010)", "family": "metals on semiconductors and insulators", "design": {"substrate": "FeAs2", "film": "Ni3C", "fit": 1}, "method": "One abrupt interface between two stoichiometric slabs in vacuum, at 0 K, with the film strained to the substrate. Indices are on the axes of each space group's standard setting. Each crystal was relaxed beforehand in r²SCAN+rVV10 in VASP. The learned potential PET-MAD ranked its faces and endings, and with D3 chose the arrangement, and but for magnetic metals and some other magnets set the film's thinning and inner displacements and each slab's far face, which DFT holds as they are. r²SCAN+rVV10 in our DFT code (PAW, 480 eV, dipole correction) relaxed up to 6 Å on each side of the interface, and the same atoms of each slab alone, for up to three pairs of endings. The values are those of the pair with the highest work of separation less the cost of its two cuts, which is the potential's less what the bare slabs gain in DFT. Band edges are those of the unstrained bulk crystals in HSE06, plus any spin–orbit shift from r²SCAN in VASP, lined up by the atoms' potentials in each slab's middle, and followed to the interface along any field there.", "check_against_measurements": {"summary": "The barriers were compared with published measurements on 249 pairs, whatever face was measured and with a pair's two barriers related by its measured gap, and were 0.45 eV off for electrons and 0.53 for holes (root mean square), with the largest misses on wide gaps. Their differences between two substrates under one metal beat predicting none, though for electrons only narrowly without the gaps of over 5 eV, but those between two metals on one substrate didn't: they were 0.44 eV off against 0.38, though 70% of those measured at 0.2 eV or more had the right sign. The works were compared with those of 62 pairs, mostly from liquid drops on ceramics or glass and then raised by 28% (the median by which the solid metals' calculated surface energies exceed their liquids' measured surface tensions), and were 0.76 J/m² too high on average, most of all on nitrides, SiC and diamond, and their differences were worse than predicting none (1.04 against 0.54 J/m²). The dipole is unchecked. Where two metals' barriers were calculated to differ by 0.65 eV or more, the measured difference was typically a third of that, so a ranking of metals is the calculation's, and may not hold in real contacts. The 25 electron barriers that were calculated at 0.6 eV or less, with 1.5 eV or more for holes, were 0.5 eV too low on average. About a fifth of the library was added after this comparison: most of its magnets, ordered alloys and semimetals, every crystal of over 24 atoms, and those with Pr, Nd or a noble gas. Eleven electron barriers with those metals, seven of them Cr's, were then 0.77 eV off, or 0.43 without Cr on BN, which was 2.2 eV too low. Three more were stopped unfinished.", "properties": {"electron barrier": {"bar": "missed, with an error in a change of substrate of 0.63 eV, against a bar of 0.40 and 1.31 for predicting no change", "least_change_taken_as_resolved": "0.65 eV"}, "hole barrier": {"bar": "missed, with an error in a change of substrate of 0.80 eV, against a bar of 0.40 and 1.71 for predicting no change", "least_change_taken_as_resolved": "0.8 eV"}}, "failed": {"a barrier's change between two metals on one substrate": "an error of 0.44 eV, against a bar of 0.40 and 0.38 for predicting no change", "work of separation": "an error in a change of 1.04 J/m², against a bar of 0.45 and 0.54 for predicting no change"}}, "known_limit": "Against measurements of liquid metals on crystals with a gap, this method's works of separation did worse than predicting no change. They are those of ideal, clean faces, and can be many times the measured ones, above all on diamond, SiC and nitrides.", "warnings": ["FeAs₂ is taken to have no magnetic order, and so has no spin here, whether or not r²SCAN would give it a moment.", "Nothing tests how far the two crystals would react in time, or whether this interface could be grown. Other faces, endings or oxygen contents can give very different values."], "caution": "Some of these results are doubtful; see the notes after them.", "substrate": {"formula": "FeAs2", "space_group": "Pnnm", "lattice_lengths_A": [5.241, 5.952, 2.864], "face": "(010)", "cells_in_the_ending": 1, "outer_planes_before_relaxing": "As, Fe at 0.8 Å, As at 1.6 Å, As at 3.0 Å", "on_the_relaxed_bare_face": "each element's outermost atom lies at a depth of 0.0 Å for As and 1.0 Å for Fe", "hse06_gap_eV": 1.32, "r2scan_rvv10_gap_without_spin_orbit_coupling_eV": 0.52, "spin_orbit_coupling_included": true, "bare_ionisation_energy_eV": 5.91, "bare_electron_affinity_eV": 4.59}, "film": {"formula": "Ni3C", "space_group": "R-3c", "lattice_lengths_A": [4.548, 4.548, 12.779], "face": "(11-23)", "cells_in_the_ending": 1, "outer_planes_before_relaxing": "Ni₃C, Ni₃ at 0.4 Å, C at 1.2 Å, Ni₃C at 2.1 Å", "on_the_relaxed_bare_face": "each element's outermost atom lies at a depth of 0.0 Å for C and 0.0 Å for Ni", "note": "The lattice lengths are the unstrained crystal's, and the bare levels the strained film's.", "bare_work_function_eV": 5.16}, "fit": "2 cells of Ni₃C(11-23) on 5 of FeAs₂(010), with [1-100] along [10-2], in 75.0 Å² and 216 atoms; the film is strained by +0.7% and −2.0% in the plane and +0.9% along its normal", "values": {"electron_barrier_eV": 0.38, "hole_barrier_eV": 0.94, "work_of_separation_J_per_m2": 2.45, "shortest_distance_across_A": 2.18, "interface_dipole_eV": 0.19}, "standard_errors": {"electron_barrier_eV": 0.2, "hole_barrier_eV": 0.2, "interface_dipole_eV": 0.2}, "definitions": {"electron_barrier_eV": "The substrate's conduction edge less the Fermi level.", "hole_barrier_eV": "The Fermi level less the substrate's valence edge.", "work_of_separation_J_per_m2": "The energy to part the interface into two relaxed slabs, with the film still strained.", "shortest_distance_across_A": "The shortest distance between an atom of the substrate and one of the film.", "interface_dipole_eV": "How far joining raises the film's levels against the substrate's, from where a common vacuum level puts them.", "standard_errors": "Rough allowances for tied endings, a field in a slab, charge in r²SCAN's bands or a semimetal's gap on the k-mesh. They aren't statistical, and leave out the method's own error."}, "search": ["the learned potential PET-MAD, with D3's dispersion, relaxed 32 placings of 2 pairs of endings, and has a work of separation of 2.82 J/m² for this one", "FeAs₂ ends, before relaxing and in one cell of its face, in As, Fe at 0.8 Å, As at 1.6 Å, As at 3.0 Å", "Ni₃C ends, before relaxing and in one cell of its face, in Ni₃C, Ni₃ at 0.4 Å, C at 1.2 Å, Ni₃C at 2.1 Å"], "other_endings": ["in the same DFT with Ni₃C ending in C, Ni₃C at 0.9 Å, Ni₃ at 1.2 Å, C at 2.0 Å, which ranks 0.31 J/m² behind: electron barrier 0.37 eV, hole barrier 0.95 eV, dipole +0.31 eV and work of separation 2.15 J/m², with a bare work function of 5.27 eV for Ni₃C and C–As nearest across (its joined cell's furthest atom, of C, moved 0.77 Å; less sure, for charge in r²SCAN's own bands and states deep in a bare slab's gap)"], "bonding": "shortest distance across 2.18 Å (C–Fe, the film's atom first); contacts within 1.17 times their covalent radii and 0.7 Å of both atoms' shortest: C–Fe 1.3 per nm² at 2.18 Å, Ni–As 20.0 per nm² at 2.22–2.77 Å, Ni–Fe 9.3 per nm² at 2.58–2.80 Å", "structure": {"cell_A": [[-5.727, 5.241, 0.0], [-8.591, -5.241, 0.0], [0.0, 0.0, 48.0]], "symbols": "As Fe As As Fe As As Fe As As Fe As As Fe As As Fe As As Fe As As Fe As As Fe As As Fe As As Fe As As Fe As As Fe As As Fe As As Fe As As Fe As As Fe As As Fe As As Fe As As Fe As As Fe As As Fe As As Fe As As Fe As As Fe As As Fe As As Fe As As Fe As As Fe As As Fe As As Fe As As Fe As As Fe As As Fe As As Fe As As Fe As As Fe As As Fe As As Fe As As Fe As C Ni Ni Ni C Ni Ni Ni C Ni Ni Ni C Ni Ni Ni C Ni Ni Ni C Ni Ni Ni C Ni Ni Ni C Ni Ni Ni C Ni Ni Ni C Ni Ni Ni C Ni Ni Ni C Ni Ni Ni C Ni Ni Ni C Ni Ni Ni C Ni Ni Ni C Ni Ni Ni C Ni Ni Ni C Ni Ni Ni C Ni Ni Ni C Ni Ni Ni C Ni Ni Ni C Ni Ni Ni C Ni Ni Ni C Ni Ni Ni", "substrate_atoms": 120, "positions_from_the_learned_potential_A": [[-5.72, -0.95, 6.54], [-4.3, -2.55, 7.5], [-11.45, 0.96, 8.18], [-4.29, -1.68, 9.57], [-11.45, 0.0, 10.36], [-10.02, 1.67, 11.18], [-5.73, -0.94, 12.5], [-4.3, -2.62, 13.31], [-11.45, 0.94, 14.13], [-4.3, -1.69, 15.47], [-11.45, -0.0, 16.29], [-10.02, 1.69, 17.11], [-5.73, -0.94, 18.45], [-4.3, -2.62, 19.27], [-11.45, 0.94, 20.08], [-4.3, -1.69, 21.42], [-11.45, -0.0, 22.24], [-10.02, 1.69, 23.06], [-5.72, -0.93, 24.39], [-4.3, -2.61, 25.23], [-11.45, 0.93, 25.98], [-4.3, -1.61, 27.41], [-11.48, -0.01, 28.12], [-10.09, 1.6, 29.0], [-2.86, -0.95, 6.54], [-7.16, 2.69, 7.5], [-8.59, 0.96, 8.18], [-7.16, 3.56, 9.57], [-8.59, 0.0, 10.36], [-7.16, 1.67, 11.18], [-2.86, -0.94, 12.5], [-7.16, 2.62, 13.31], [-8.59, 0.94, 14.13], [-7.16, 3.56, 15.47], [-8.59, 0.0, 16.29], [-7.16, 1.69, 17.11], [-2.86, -0.94, 18.45], [-7.16, 2.62, 19.27], [-8.59, 0.94, 20.08], [-7.16, 3.56, 21.42], [-8.59, 0.0, 22.24], [-7.16, 1.69, 23.06], [-2.87, -0.94, 24.4], [-7.17, 2.62, 25.2], [-8.61, 0.92, 26.0], [-7.18, 3.64, 27.27], [-8.63, -0.01, 28.15], [-7.3, 1.72, 28.8], [-5.72, 4.29, 6.54], [-4.3, 2.69, 7.5], [-5.72, 0.96, 8.18], [-4.29, 3.56, 9.57], [-5.72, 0.0, 10.36], [-4.29, 1.67, 11.18], [-5.73, 4.31, 12.5], [-4.3, 2.62, 13.31], [-5.73, 0.94, 14.13], [-4.3, 3.56, 15.47], [-5.73, -0.0, 16.29], [-4.3, 1.69, 17.11], [-5.73, 4.31, 18.45], [-4.3, 2.62, 19.27], [-5.73, 0.94, 20.08], [-4.3, 3.56, 21.42], [-5.73, -0.0, 22.24], [-4.3, 1.69, 23.06], [-5.73, 4.27, 24.35], [-4.29, 2.61, 25.21], [-5.71, 0.93, 26.04], [-4.3, 3.59, 27.28], [-5.72, 0.05, 28.22], [-4.29, 1.82, 29.01], [-11.45, -0.95, 6.54], [-10.02, -2.55, 7.5], [-2.86, 0.96, 8.18], [-10.02, -1.68, 9.57], [-2.86, 0.0, 10.36], [-10.02, -3.57, 11.18], [-11.45, -0.94, 12.5], [-10.02, -2.62, 13.31], [-2.86, 0.94, 14.13], [-10.02, -1.69, 15.47], [-2.86, -0.0, 16.29], [-10.02, -3.56, 17.11], [-11.45, -0.94, 18.45], [-10.02, -2.62, 19.27], [-2.86, 0.94, 20.08], [-10.02, -1.69, 21.42], [-2.86, -0.0, 22.24], [-10.02, -3.56, 23.06], [-11.46, -0.95, 24.36], [-10.03, -2.62, 25.18], [-2.86, 0.93, 26.03], [-10.05, -1.57, 27.23], [-2.81, 0.02, 28.34], [-9.88, -3.48, 28.71], [-8.59, -0.95, 6.54], [-7.16, -2.55, 7.5], [-8.59, -4.28, 8.18], [-7.16, -1.68, 9.57], [-8.59, -5.24, 10.36], [-7.16, -3.57, 11.18], [-8.59, -0.94, 12.5], [-7.16, -2.62, 13.31], [-8.59, -4.31, 14.13], [-7.16, -1.69, 15.47], [0.0, 0.0, 16.29], [-7.16, -3.56, 17.11], [-8.59, -0.94, 18.45], [-7.16, -2.62, 19.27], [-8.59, -4.31, 20.08], [-7.16, -1.69, 21.42], [0.0, 0.0, 22.24], [-7.16, -3.56, 23.06], [-8.59, -0.94, 24.37], [-7.15, -2.6, 25.19], [-8.59, -4.34, 25.93], [-7.13, -1.53, 27.26], [-5.72, 5.21, 28.05], [-7.21, -3.56, 28.59], [-3.35, -1.11, 41.46], [-12.6, -1.25, 40.73], [-10.65, -3.23, 40.7], [-8.78, -4.84, 40.73], [-5.83, 3.8, 40.72], [-3.87, 0.29, 40.51], [-5.71, 2.0, 40.45], [-7.67, 3.76, 40.47], [-6.89, 0.78, 39.7], [-1.85, 0.47, 38.8], [-5.67, 3.93, 38.79], [-3.78, 2.26, 38.78], [-3.71, 0.42, 38.63], [-7.46, 2.11, 38.46], [-3.61, -1.43, 38.45], [-5.55, 0.35, 38.43], [-0.48, 0.01, 37.62], [-5.44, 2.33, 36.8], [-3.52, 0.54, 36.77], [-7.38, 4.09, 36.75], [-7.3, 2.25, 36.62], [-5.34, -1.27, 36.46], [-7.21, 0.41, 36.47], [-9.15, 2.18, 36.42], [-4.09, 1.87, 35.61], [-3.3, -1.06, 34.8], [-7.12, 2.4, 34.76], [-5.26, 0.7, 34.77], [-5.16, -1.15, 34.63], [-4.64, 3.19, 34.41], [-0.78, -0.35, 34.44], [-2.73, 1.4, 34.41], [-7.69, 3.75, 33.58], [-6.9, 0.77, 32.81], [-4.95, -1.02, 32.8], [-8.83, 2.54, 32.76], [-4.48, 3.33, 32.5], [-2.5, -0.22, 32.33], [-4.37, 1.48, 32.48], [-6.32, 3.3, 32.38], [-5.55, 0.26, 31.65], [-0.51, -0.04, 30.65], [-4.28, 3.61, 30.66], [-2.45, 1.73, 30.66], [-2.33, -0.2, 30.37], [-5.99, 1.7, 30.58], [-8.0, 3.26, 30.48], [-4.21, -0.26, 30.44], [-7.65, -3.73, 41.46], [-8.31, 1.38, 40.73], [-6.36, -0.6, 40.7], [-4.49, -2.22, 40.73], [-10.12, 1.18, 40.72], [-8.17, -2.33, 40.51], [-10.01, -0.62, 40.45], [-11.96, 1.14, 40.47], [-11.18, -1.84, 39.7], [-6.15, -2.15, 38.8], [-9.97, 1.31, 38.79], [-8.07, -0.36, 38.78], [-8.0, -2.2, 38.63], [-11.75, -0.51, 38.46], [-7.9, -4.05, 38.45], [-9.85, -2.27, 38.43], [-4.78, -2.61, 37.62], [-9.74, -0.29, 36.8], [-7.82, -2.08, 36.77], [-11.68, 1.47, 36.75], [-11.59, -0.37, 36.62], [-9.64, -3.89, 36.46], [-11.51, -2.21, 36.47], [-13.45, -0.44, 36.42], [-8.38, -0.75, 35.61], [-7.62, -3.7, 34.8], [-11.42, -0.26, 34.77], [-9.54, -1.91, 34.74], [-9.47, -3.75, 34.59], [-8.93, 0.58, 34.44], [-5.08, -3.0, 34.46], [-7.02, -1.21, 34.43], [-11.99, 1.07, 33.62], [-11.24, -1.84, 32.77], [-9.37, -3.63, 32.73], [-13.17, -0.06, 32.71], [-8.75, 0.7, 32.57], [-6.85, -2.79, 32.52], [-8.7, -1.14, 32.42], [-10.61, 0.59, 32.45], [-9.92, -2.24, 31.56], [-4.78, -2.61, 30.95], [-8.63, 0.86, 30.71], [-6.73, -0.8, 30.64], [-6.59, -2.62, 30.72], [-10.35, -0.95, 30.33], [-12.2, 0.75, 30.55], [-8.45, -2.81, 30.5]], "relaxed_positions_A": [[-5.72, -0.95, 6.54], [-4.3, -2.55, 7.5], [-11.45, 0.96, 8.18], [-4.29, -1.68, 9.57], [-11.45, 0.0, 10.36], [-10.02, 1.67, 11.18], [-5.73, -0.94, 12.5], [-4.3, -2.62, 13.31], [-11.45, 0.94, 14.13], [-4.3, -1.69, 15.47], [-11.45, 0.0, 16.29], [-10.02, 1.69, 17.11], [-5.73, -0.94, 18.45], [-4.3, -2.62, 19.27], [-11.45, 0.94, 20.08], [-4.3, -1.69, 21.42], [-11.45, 0.0, 22.24], [-10.02, 1.69, 23.06], [-5.72, -0.93, 24.41], [-4.3, -2.61, 25.25], [-11.45, 0.94, 26.01], [-4.29, -1.63, 27.49], [-11.5, -0.01, 28.12], [-10.1, 1.56, 29.06], [-2.86, -0.95, 6.54], [-7.16, 2.69, 7.5], [-8.59, 0.96, 8.18], [-7.16, 3.56, 9.57], [-8.59, 0.0, 10.36], [-7.16, 1.67, 11.18], [-2.86, -0.94, 12.5], [-7.16, 2.62, 13.31], [-8.59, 0.94, 14.13], [-7.16, 3.56, 15.47], [-8.59, 0.0, 16.29], [-7.16, 1.69, 17.11], [-2.86, -0.94, 18.45], [-7.16, 2.62, 19.27], [-8.59, 0.94, 20.08], [-7.16, 3.56, 21.42], [-8.59, 0.0, 22.24], [-7.16, 1.69, 23.06], [-2.88, -0.93, 24.42], [-7.18, 2.62, 25.21], [-8.61, 0.94, 26.02], [-7.2, 3.62, 27.31], [-8.63, -0.01, 28.15], [-7.29, 1.72, 28.85], [-5.72, 4.29, 6.54], [-4.3, 2.69, 7.5], [-5.72, 0.96, 8.18], [-4.29, 3.56, 9.57], [-5.72, 0.0, 10.36], [-4.29, 1.67, 11.18], [-5.73, 4.31, 12.5], [-4.3, 2.62, 13.31], [-5.73, 0.94, 14.13], [-4.3, 3.56, 15.47], [-5.73, 0.0, 16.29], [-4.3, 1.69, 17.11], [-5.73, 4.31, 18.45], [-4.3, 2.62, 19.27], [-5.73, 0.94, 20.08], [-4.3, 3.56, 21.42], [-5.73, 0.0, 22.24], [-4.3, 1.69, 23.06], [-5.73, 4.27, 24.35], [-4.3, 2.61, 25.21], [-5.73, 0.95, 26.06], [-4.31, 3.57, 27.32], [-5.74, 0.06, 28.22], [-4.28, 1.83, 29.07], [-11.45, -0.95, 6.54], [-10.02, -2.55, 7.5], [-2.86, 0.96, 8.18], [-10.02, -1.68, 9.57], [-2.86, 0.0, 10.36], [-10.02, -3.57, 11.18], [-11.45, -0.94, 12.5], [-10.02, -2.62, 13.31], [-2.86, 0.94, 14.13], [-10.02, -1.69, 15.47], [-2.86, 0.0, 16.29], [-10.02, -3.56, 17.11], [-11.45, -0.94, 18.45], [-10.02, -2.62, 19.27], [-2.86, 0.94, 20.08], [-10.02, -1.69, 21.42], [-2.86, 0.0, 22.24], [-10.02, -3.56, 23.06], [-11.46, -0.95, 24.38], [-10.03, -2.62, 25.2], [-2.88, 0.95, 26.06], [-10.05, -1.59, 27.28], [-2.82, 0.06, 28.33], [-9.88, -3.48, 28.79], [-8.59, -0.95, 6.54], [-7.16, -2.55, 7.5], [-8.59, -4.28, 8.18], [-7.16, -1.68, 9.57], [-8.59, -5.24, 10.36], [-7.16, -3.57, 11.18], [-8.59, -0.94, 12.5], [-7.16, -2.62, 13.31], [-8.59, -4.31, 14.13], [-7.16, -1.69, 15.47], [0.0, 0.0, 16.29], [-7.16, -3.56, 17.11], [-8.59, -0.94, 18.45], [-7.16, -2.62, 19.27], [-8.59, -4.31, 20.08], [-7.16, -1.69, 21.42], [0.0, 0.0, 22.24], [-7.16, -3.56, 23.06], [-8.59, -0.94, 24.38], [-7.16, -2.6, 25.21], [-8.6, -4.33, 25.94], [-7.13, -1.56, 27.32], [-5.73, 5.21, 28.02], [-7.25, -3.59, 28.66], [-3.32, -1.1, 41.54], [-12.57, -1.24, 40.81], [-10.62, -3.22, 40.78], [-8.75, -4.84, 40.8], [-5.79, 3.8, 40.79], [-3.84, 0.29, 40.58], [-5.68, 2.0, 40.52], [-7.63, 3.77, 40.55], [-6.85, 0.78, 39.78], [-1.82, 0.47, 38.88], [-5.64, 3.93, 38.87], [-3.75, 2.26, 38.85], [-3.68, 0.42, 38.71], [-7.42, 2.12, 38.54], [-3.57, -1.43, 38.53], [-5.52, 0.35, 38.51], [-0.45, 0.02, 37.7], [-5.41, 2.34, 36.88], [-3.49, 0.54, 36.85], [-7.35, 4.1, 36.83], [-7.27, 2.26, 36.7], [-5.31, -1.27, 36.53], [-7.18, 0.41, 36.55], [-9.12, 2.18, 36.5], [-4.05, 1.87, 35.69], [-3.28, -1.08, 34.88], [-7.1, 2.4, 34.83], [-5.22, 0.7, 34.84], [-5.14, -1.15, 34.7], [-4.63, 3.19, 34.48], [-0.77, -0.36, 34.52], [-2.71, 1.39, 34.49], [-7.67, 3.75, 33.66], [-6.88, 0.75, 32.87], [-4.94, -1.03, 32.86], [-8.81, 2.53, 32.83], [-4.46, 3.32, 32.57], [-2.49, -0.23, 32.41], [-4.36, 1.46, 32.57], [-6.3, 3.28, 32.47], [-5.52, 0.25, 31.69], [-0.49, -0.06, 30.72], [-4.26, 3.6, 30.74], [-2.44, 1.72, 30.76], [-2.31, -0.22, 30.43], [-5.99, 1.7, 30.65], [-7.96, 3.24, 30.58], [-4.18, -0.27, 30.49], [-7.62, -3.72, 41.54], [-8.27, 1.38, 40.81], [-6.32, -0.6, 40.78], [-4.46, -2.22, 40.8], [-10.09, 1.18, 40.79], [-8.13, -2.33, 40.58], [-9.97, -0.62, 40.52], [-11.93, 1.15, 40.55], [-11.15, -1.84, 39.78], [-6.11, -2.15, 38.88], [-9.93, 1.31, 38.87], [-8.04, -0.36, 38.85], [-7.97, -2.2, 38.71], [-11.72, -0.5, 38.54], [-7.87, -4.05, 38.53], [-9.82, -2.27, 38.51], [-4.74, -2.6, 37.7], [-9.7, -0.29, 36.88], [-7.79, -2.08, 36.85], [-11.64, 1.48, 36.83], [-11.56, -0.36, 36.7], [-9.6, -3.89, 36.53], [-11.47, -2.21, 36.55], [-13.42, -0.44, 36.5], [-8.35, -0.75, 35.69], [-7.59, -3.72, 34.88], [-11.39, -0.26, 34.84], [-9.5, -1.92, 34.81], [-9.44, -3.76, 34.66], [-8.91, 0.57, 34.51], [-5.06, -3.0, 34.54], [-7.0, -1.21, 34.5], [-11.96, 1.05, 33.68], [-11.22, -1.86, 32.87], [-9.33, -3.64, 32.8], [-13.14, -0.07, 32.76], [-8.72, 0.69, 32.63], [-6.85, -2.8, 32.62], [-8.69, -1.14, 32.51], [-10.59, 0.57, 32.5], [-9.91, -2.24, 31.64], [-4.77, -2.61, 31.0], [-8.61, 0.85, 30.78], [-6.71, -0.8, 30.7], [-6.58, -2.61, 30.84], [-10.36, -0.99, 30.39], [-12.2, 0.77, 30.61], [-8.44, -2.81, 30.58]], "largest_force_eV_per_A": 0.02}, "notes_on_the_results": {"warnings": ["Alone, the slab of FeAs₂ has states deep in its gap, as a face that isn't fully reconstructed does. Its bare levels, the dipole and the work may therefore be far from a real surface's, and so may the line-up where the crystals hardly bond.", "The Fermi level has reached r²SCAN's own conduction band, whose carriers hold it back, so the barriers are less sure. The edges are read just behind the relaxed atoms."]}, "run_times": ["structure search with the learned potential PET-MAD and D3 (216 atoms): 437 s on 16 vCPUs (AMD EPYC).", "r²SCAN+rVV10 potentials and edges of a bulk crystal in our DFT code (6 atoms): 11 s on 16 vCPUs (AMD EPYC).", "HSE06 band edges of a bulk crystal in our DFT code (6 atoms): 8 s on 16 vCPUs (AMD EPYC).", "r²SCAN+rVV10 relaxation of a slab in our DFT code, 5 runs (96 to 216 atoms): 158 to 2,229 s each on 16 vCPUs (AMD EPYC, Intel Xeon).", "r²SCAN+rVV10 single point of a slab in our DFT code, 2 runs (216 atoms): 442 to 657 s each on 60 vCPUs (AMD EPYC, Intel Xeon).", "r²SCAN+rVV10 single point of a slab in our DFT code, 3 runs (96 to 120 atoms): 147 to 303 s each on 16 vCPUs (AMD EPYC, Intel Xeon)."]}